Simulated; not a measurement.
{"formula": "Fr4CuSb2Cl12", "space_group": "C2/m", "property": "magnetic ground state among collinear orders", "method": {"name": "r²SCAN+rVV10", "program": "dft", "known_error": "On oxides and halides that come out as metals without a U in our tests, it told rightly whether a magnet has a net moment or is an antiferromagnet in 25 of 44, and gave moments to 32 of 38 that have no magnetic order."}, "notes": ["The moments are spins alone, and a site's is that within a sphere whose radius is about 0.4 of its atom's shortest bond.", "The values with spin–orbit coupling rest on a further run, with no atom moved and the spins started along c. All the others leave it out.", "The polarisation is averaged over about 0.1 eV.", "Nearly all the compounds of Fr from which the hull is built are copies of like elements' compounds, so a missing competing phase is likelier than usual.", "Without a U, r²SCAN+rVV10 can turn an insulating oxide or halide with moments into a metal.", "r²SCAN+rVV10 can give a metal moments that are too large, or that the real one lacks, and can choose the wrong order."], "caution": "Some of these results are doubtful; see the notes after them.", "values": {"magnetic_order": "ferromagnetic", "kind_of_order_is_decided_in_this_method": false, "net_moment_μB_per_formula_unit": 0.25, "magnetisation_T": 0.005, "site_moments_μB": {"Cu": 0.15}, "spin_polarisation_at_fermi_level_percent": 11, "with_spin_orbit": {"sizes_of_spin_moments_μB": {"Cu": 0.28}, "net_spin_moment_μB_per_formula_unit": 0.5}, "without_it_on_the_same_k_points": {"sizes_of_spin_moments_μB": {"Cu": 0.28}, "net_spin_moment_μB_per_formula_unit": 0.5}, "list_of_orders": [{"order": "parallel spins", "energy_meV_per_magnetic_atom": 0}, {"order": "no moments", "energy_meV_per_magnetic_atom": 5.6}]}, "structure": {"cell": {"a": 13.045, "b": 7.335, "c": 13.015, "beta": 111.83}, "sites": [["Fr", "4i", 0.1227, 0, 0.3735], ["Fr", "4i", 0.3741, 0, 0.1232], ["Cu", "2a", 0, 0, 0], ["Sb", "4i", 0.2535, 0, 0.7488], ["Cl", "4i", 0.1286, 0, 0.87], ["Cl", "4i", 0.37, 0, 0.6272], ["Cl", "8j", 0.1121, 0.2247, 0.113], ["Cl", "8j", 0.1333, 0.2395, 0.6309]], "relaxed_in": "r²SCAN+rVV10", "starting_structure": "a guess, made by putting other elements into another crystal's structure, with its cell estimated from like compounds, by learned potentials and a fit to DFT's volumes"}, "ground_state": {"method": "r²SCAN+rVV10", "program": "dft", "energy_above_hull_meV_per_atom": 0}, "notes_on_the_results": {"notes": ["By their coarse meshes of k-points, the list's energies can be several meV off.", "The magnetic order is undecided, since no order with opposed spins was tried. The values are for parallel spins.", "This is the lowest state found from two collinear starts. The list's distances and energies, per Cu, are from rougher runs with fewer k-points, on the structure relaxed from parallel spins. With the full k-points, and relaxed only where that promised a gain, the best other state lies 7.3 meV per Cu higher.", "The ground state's Fermi level lies about 0.5 eV below a gap of about 2.0 eV, with 1 hole between them for every 19 atoms. It isn't a half-metal: the majority spin has a gap of 2.26 eV, but the Fermi level lies 0.23 eV below it."]}}